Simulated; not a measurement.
{"series": "Whole layers on Ir(111)", "what_changes": "the metal", "about": "These values are gathered from the members' own records, and the series may have further members that aren't given here. A pair of members is compared in the methods that have both. The methods disagree on it if two put it in opposite orders, each by more than any stated margin, and it's otherwise too close to tell if one is within that margin. Signs are counted likewise. A percentage is null where the mean size is within the margin. Agreement between methods doesn't show that they're right.", "quantities": [{"quantity": "layer 1's energy per atom over the bulk metal, in eV", "methods_and_checks": ["Slab DFT in our DFT code, on pseudomorphic layers in the face's smallest cell, whose stacking r²SCAN+rVV10 chose and each method relaxed (VASP's values are single points). A negative first layer wets. This method missed our own mark against measurements. In r²SCAN+rVV10 the first layer's sign gave the observed growth in 29 of 35 pairs, and wrongly said 'wets' in 1 and 'does not wet' in 5, while guessing that metals alone are wetted gets 29. Most of the latter misses are cobalt's. Real growth needn't be in equilibrium, and no nitride or carbide was among those pairs. On twelve of their own faces, metals' layers, which should be zero, were within 0.04 eV of it (about 1% of their cohesive energies). The smallest cell can hold a layer that isn't stable. "], "members": [{"member": "Ag", "r²SCAN+rVV10": -0.23, "PBEsol": -0.24, "rev-vdW-DF2": -0.23, "RPBE": -0.15}, {"member": "Al", "r²SCAN+rVV10": -1.08, "PBEsol": -0.99, "rev-vdW-DF2": -1.0, "RPBE": -0.88}, {"member": "Au", "r²SCAN+rVV10": -0.27, "PBEsol": -0.3, "rev-vdW-DF2": -0.27, "RPBE": -0.23}, {"member": "Co", "r²SCAN+rVV10": 0.06, "PBEsol": 0.22, "rev-vdW-DF2": 0.18, "RPBE": 0.13}, {"member": "Cu", "r²SCAN+rVV10": -0.19, "PBEsol": -0.17, "rev-vdW-DF2": -0.21, "RPBE": -0.2}, {"member": "Fe", "note": "Its own record lists doubts.", "r²SCAN+rVV10": -0.04, "PBEsol": 0.15, "rev-vdW-DF2": 0.11, "RPBE": 0.06}, {"member": "Mo", "r²SCAN+rVV10": 0.0, "PBEsol": -0.01, "rev-vdW-DF2": 0.0, "RPBE": 0.05}, {"member": "Nb", "note": "Its own record lists doubts.", "r²SCAN+rVV10": -0.19, "PBEsol": -0.17, "rev-vdW-DF2": -0.17, "RPBE": -0.09}, {"member": "Ni", "note": "Its own record lists doubts.", "r²SCAN+rVV10": 0.04, "PBEsol": 0.07, "rev-vdW-DF2": 0.03, "RPBE": 0.01}, {"member": "Os", "r²SCAN+rVV10": 0.38, "PBEsol": 0.38, "rev-vdW-DF2": 0.37, "RPBE": 0.38}, {"member": "Pd", "note": "Its own record lists doubts.", "r²SCAN+rVV10": -0.32, "PBEsol": -0.34, "rev-vdW-DF2": -0.33, "RPBE": -0.31}, {"member": "Pt", "note": "Its own record lists doubts.", "r²SCAN+rVV10": -0.37, "PBEsol": -0.37, "rev-vdW-DF2": -0.36, "RPBE": -0.36}, {"member": "Re", "r²SCAN+rVV10": 0.09, "PBEsol": 0.11, "rev-vdW-DF2": 0.11, "RPBE": 0.14}, {"member": "Rh", "r²SCAN+rVV10": -0.11, "PBEsol": -0.09, "rev-vdW-DF2": -0.1, "RPBE": -0.11}, {"member": "Ru", "r²SCAN+rVV10": 0.2, "PBEsol": 0.23, "rev-vdW-DF2": 0.22, "RPBE": 0.21}, {"member": "Ta", "r²SCAN+rVV10": -0.06, "PBEsol": -0.05, "rev-vdW-DF2": -0.07, "RPBE": 0.04}, {"member": "Ti", "r²SCAN+rVV10": -0.64, "PBEsol": -0.58, "rev-vdW-DF2": -0.59, "RPBE": -0.46}, {"member": "V", "note": "Its own record lists doubts.", "r²SCAN+rVV10": -0.33, "PBEsol": -0.21, "rev-vdW-DF2": -0.22, "RPBE": -0.19}, {"member": "W", "r²SCAN+rVV10": 0.19, "PBEsol": 0.16, "rev-vdW-DF2": 0.15, "RPBE": 0.21}, {"member": "Zn", "r²SCAN+rVV10": -0.89, "PBEsol": -0.82, "rev-vdW-DF2": -0.82, "RPBE": -0.74}], "agreement": {"margin": 0.04, "PBEsol against r²SCAN+rVV10": {"on_each_member's_sign": {"agree": 17, "disagree": 0, "too_close_to_tell": 3}, "on_each_pair's_order": {"agree": 164, "disagree": 3, "too_close_to_tell": 23}, "mean_difference": 0.037, "mean_absolute_difference_as_percent_of_the_mean_size": 16.5, "mean_absolute_difference_in_changes_between_members_as_percent_of_their_mean_size": 16.6}, "rev-vdW-DF2 against r²SCAN+rVV10": {"on_each_member's_sign": {"agree": 17, "disagree": 0, "too_close_to_tell": 3}, "on_each_pair's_order": {"agree": 167, "disagree": 2, "too_close_to_tell": 21}, "mean_difference": 0.028, "mean_absolute_difference_as_percent_of_the_mean_size": 13.4, "mean_absolute_difference_in_changes_between_members_as_percent_of_their_mean_size": 14.1}, "RPBE against r²SCAN+rVV10": {"on_each_member's_sign": {"agree": 16, "disagree": 0, "too_close_to_tell": 4}, "on_each_pair's_order": {"agree": 169, "disagree": 1, "too_close_to_tell": 20}, "mean_difference": 0.0635, "mean_absolute_difference_as_percent_of_the_mean_size": 23.8, "mean_absolute_difference_in_changes_between_members_as_percent_of_their_mean_size": 19.2}}}, {"quantity": "layer 2's energy per atom over the bulk metal, in eV", "methods_and_checks": ["Slab DFT in our DFT code, on pseudomorphic layers in the face's smallest cell, whose stacking r²SCAN+rVV10 chose and each method relaxed (VASP's values are single points). A negative first layer wets. This method missed our own mark against measurements. In r²SCAN+rVV10 the first layer's sign gave the observed growth in 29 of 35 pairs, and wrongly said 'wets' in 1 and 'does not wet' in 5, while guessing that metals alone are wetted gets 29. Most of the latter misses are cobalt's. Real growth needn't be in equilibrium, and no nitride or carbide was among those pairs. On twelve of their own faces, metals' layers, which should be zero, were within 0.04 eV of it (about 1% of their cohesive energies). The smallest cell can hold a layer that isn't stable. "], "members": [{"member": "Ag", "r²SCAN+rVV10": 0.02, "PBEsol": 0.02, "rev-vdW-DF2": 0.03, "RPBE": 0.08}, {"member": "Al", "r²SCAN+rVV10": -0.24, "PBEsol": -0.19, "rev-vdW-DF2": -0.21, "RPBE": -0.2}, {"member": "Au", "r²SCAN+rVV10": 0.02, "PBEsol": 0.03, "rev-vdW-DF2": 0.03, "RPBE": 0.04}, {"member": "Co", "r²SCAN+rVV10": 0.01, "PBEsol": 0.06, "rev-vdW-DF2": 0.03, "RPBE": 0.0}, {"member": "Cu", "r²SCAN+rVV10": -0.01, "PBEsol": 0.01, "rev-vdW-DF2": -0.02, "RPBE": -0.03}, {"member": "Fe", "note": "Its own record lists doubts.", "r²SCAN+rVV10": -0.02, "PBEsol": 0.12, "rev-vdW-DF2": 0.08, "RPBE": 0.04}, {"member": "Mo", "r²SCAN+rVV10": 0.34, "PBEsol": 0.3, "rev-vdW-DF2": 0.28, "RPBE": 0.29}, {"member": "Nb", "note": "Its own record lists doubts.", "r²SCAN+rVV10": 0.22, "PBEsol": 0.2, "rev-vdW-DF2": 0.18, "RPBE": 0.2}, {"member": "Ni", "note": "Its own record lists doubts.", "r²SCAN+rVV10": 0.11, "PBEsol": 0.17, "rev-vdW-DF2": 0.13, "RPBE": 0.09}, {"member": "Os", "r²SCAN+rVV10": -0.13, "PBEsol": -0.13, "rev-vdW-DF2": -0.13, "RPBE": -0.13}, {"member": "Pd", "note": "Its own record lists doubts.", "r²SCAN+rVV10": -0.06, "PBEsol": -0.06, "rev-vdW-DF2": -0.06, "RPBE": -0.04}, {"member": "Pt", "note": "Its own record lists doubts.", "r²SCAN+rVV10": -0.03, "PBEsol": -0.02, "rev-vdW-DF2": -0.02, "RPBE": -0.02}, {"member": "Re", "r²SCAN+rVV10": -0.19, "PBEsol": -0.18, "rev-vdW-DF2": -0.19, "RPBE": -0.19}, {"member": "Rh", "r²SCAN+rVV10": -0.01, "PBEsol": 0.01, "rev-vdW-DF2": 0.0, "RPBE": 0.0}, {"member": "Ru", "r²SCAN+rVV10": -0.12, "PBEsol": -0.11, "rev-vdW-DF2": -0.11, "RPBE": -0.11}, {"member": "Ta", "r²SCAN+rVV10": 0.22, "PBEsol": 0.21, "rev-vdW-DF2": 0.18, "RPBE": 0.21}, {"member": "Ti", "r²SCAN+rVV10": 0.05, "PBEsol": 0.01, "rev-vdW-DF2": -0.02, "RPBE": 0.06}, {"member": "V", "note": "Its own record lists doubts.", "r²SCAN+rVV10": -0.14, "PBEsol": -0.13, "rev-vdW-DF2": -0.15, "RPBE": -0.12}, {"member": "W", "r²SCAN+rVV10": 0.42, "PBEsol": 0.36, "rev-vdW-DF2": 0.34, "RPBE": 0.35}, {"member": "Zn", "r²SCAN+rVV10": -0.11, "PBEsol": -0.09, "rev-vdW-DF2": -0.09, "RPBE": -0.09}], "agreement": {"margin": 0.04, "PBEsol against r²SCAN+rVV10": {"on_each_member's_sign": {"agree": 12, "disagree": 0, "too_close_to_tell": 8}, "on_each_pair's_order": {"agree": 150, "disagree": 1, "too_close_to_tell": 39}, "mean_difference": 0.012, "mean_absolute_difference_as_percent_of_the_mean_size": 23.5, "mean_absolute_difference_in_changes_between_members_as_percent_of_their_mean_size": 23.3}, "rev-vdW-DF2 against r²SCAN+rVV10": {"on_each_member's_sign": {"agree": 12, "disagree": 0, "too_close_to_tell": 8}, "on_each_pair's_order": {"agree": 150, "disagree": 1, "too_close_to_tell": 39}, "mean_difference": -0.0035, "mean_absolute_difference_as_percent_of_the_mean_size": 22.3, "mean_absolute_difference_in_changes_between_members_as_percent_of_their_mean_size": 22.5}, "RPBE against r²SCAN+rVV10": {"on_each_member's_sign": {"agree": 12, "disagree": 0, "too_close_to_tell": 8}, "on_each_pair's_order": {"agree": 152, "disagree": 0, "too_close_to_tell": 38}, "mean_difference": 0.004, "mean_absolute_difference_as_percent_of_the_mean_size": 19.4, "mean_absolute_difference_in_changes_between_members_as_percent_of_their_mean_size": 18.6}}}, {"quantity": "the first layer buried under the substrate's top one, over lying on it, in eV per atom", "methods_and_checks": ["Slab DFT in our DFT code, on pseudomorphic layers in the face's smallest cell, whose stacking r²SCAN+rVV10 chose and each method relaxed (VASP's values are single points). A negative first layer wets. This method missed our own mark against measurements. In r²SCAN+rVV10 the first layer's sign gave the observed growth in 29 of 35 pairs, and wrongly said 'wets' in 1 and 'does not wet' in 5, while guessing that metals alone are wetted gets 29. Most of the latter misses are cobalt's. Real growth needn't be in equilibrium, and no nitride or carbide was among those pairs. On twelve of their own faces, metals' layers, which should be zero, were within 0.04 eV of it (about 1% of their cohesive energies). The smallest cell can hold a layer that isn't stable. "], "members": [{"member": "Ag", "r²SCAN+rVV10": 0.9, "PBEsol": 0.94, "rev-vdW-DF2": 0.91, "RPBE": 0.88}, {"member": "Al", "r²SCAN+rVV10": -0.72, "PBEsol": -0.64, "rev-vdW-DF2": -0.66, "RPBE": -0.78}, {"member": "Au", "r²SCAN+rVV10": 1.1, "PBEsol": 1.11, "rev-vdW-DF2": 1.07, "RPBE": 1.07}, {"member": "Co", "r²SCAN+rVV10": -0.21, "PBEsol": -0.23, "rev-vdW-DF2": -0.21, "RPBE": -0.23}, {"member": "Cu", "r²SCAN+rVV10": 0.33, "PBEsol": 0.37, "rev-vdW-DF2": 0.39, "RPBE": 0.34}, {"member": "Fe", "note": "Its own record lists doubts.", "r²SCAN+rVV10": -0.35, "PBEsol": -0.4, "rev-vdW-DF2": -0.38, "RPBE": -0.39}, {"member": "Mo", "r²SCAN+rVV10": -0.89, "PBEsol": -0.87, "rev-vdW-DF2": -0.88, "RPBE": -0.9}, {"member": "Nb", "note": "Its own record lists doubts.", "r²SCAN+rVV10": -0.86, "PBEsol": -0.81, "rev-vdW-DF2": -0.85, "RPBE": -0.9}, {"member": "Ni", "note": "Its own record lists doubts.", "r²SCAN+rVV10": -0.1, "PBEsol": -0.02, "rev-vdW-DF2": 0.0, "RPBE": -0.02}, {"member": "Os", "r²SCAN+rVV10": -0.39, "PBEsol": -0.39, "rev-vdW-DF2": -0.38, "RPBE": -0.39}, {"member": "Pd", "note": "Its own record lists doubts.", "r²SCAN+rVV10": 0.58, "PBEsol": 0.57, "rev-vdW-DF2": 0.56, "RPBE": 0.58}, {"member": "Pt", "note": "Its own record lists doubts.", "r²SCAN+rVV10": 0.62, "PBEsol": 0.6, "rev-vdW-DF2": 0.59, "RPBE": 0.6}, {"member": "Re", "r²SCAN+rVV10": -0.77, "PBEsol": -0.75, "rev-vdW-DF2": -0.75, "RPBE": -0.77}, {"member": "Rh", "r²SCAN+rVV10": 0.06, "PBEsol": 0.05, "rev-vdW-DF2": 0.05, "RPBE": 0.07}, {"member": "Ru", "r²SCAN+rVV10": -0.34, "PBEsol": -0.35, "rev-vdW-DF2": -0.35, "RPBE": -0.34}, {"member": "Ta", "r²SCAN+rVV10": -1.03, "PBEsol": -0.94, "rev-vdW-DF2": -0.97, "RPBE": -1.03, "r²SCAN+rVV10 in VASP": -1.04}, {"member": "Ti", "r²SCAN+rVV10": -1.03, "PBEsol": -0.94, "rev-vdW-DF2": -0.98, "RPBE": -1.02}, {"member": "V", "note": "Its own record lists doubts.", "r²SCAN+rVV10": -1.14, "PBEsol": -1.14, "rev-vdW-DF2": -1.16, "RPBE": -1.17}, {"member": "W", "r²SCAN+rVV10": -0.99, "PBEsol": -0.95, "rev-vdW-DF2": -0.96, "RPBE": -0.99}, {"member": "Zn", "r²SCAN+rVV10": 0.39, "PBEsol": 0.42, "rev-vdW-DF2": 0.42, "RPBE": 0.35}], "agreement": {"margin": 0.04, "PBEsol against r²SCAN+rVV10": {"on_each_member's_sign": {"agree": 19, "disagree": 0, "too_close_to_tell": 1}, "on_each_pair's_order": {"agree": 182, "disagree": 0, "too_close_to_tell": 8}, "mean_difference": 0.0235, "mean_absolute_difference_as_percent_of_the_mean_size": 5.5, "mean_absolute_difference_in_changes_between_members_as_percent_of_their_mean_size": 5.7}, "rev-vdW-DF2 against r²SCAN+rVV10": {"on_each_member's_sign": {"agree": 19, "disagree": 0, "too_close_to_tell": 1}, "on_each_pair's_order": {"agree": 181, "disagree": 0, "too_close_to_tell": 9}, "mean_difference": 0.015, "mean_absolute_difference_as_percent_of_the_mean_size": 4.7, "mean_absolute_difference_in_changes_between_members_as_percent_of_their_mean_size": 5.1}, "RPBE against r²SCAN+rVV10": {"on_each_member's_sign": {"agree": 19, "disagree": 0, "too_close_to_tell": 1}, "on_each_pair's_order": {"agree": 181, "disagree": 0, "too_close_to_tell": 9}, "mean_difference": -0.01, "mean_absolute_difference_as_percent_of_the_mean_size": 3.3, "mean_absolute_difference_in_changes_between_members_as_percent_of_their_mean_size": 3.8}}}]}